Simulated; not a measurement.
{"series": "Defects on a site of Ge in quartz-type GeO2, at the charge -2", "what_changes": "the guest", "about": "These values are gathered from the members' own records, and the series may have further members that aren't given here. A pair of members is compared in the methods that have both. The methods disagree on it if two put it in opposite orders, each by more than any stated margin, and it's otherwise too close to tell if one is within that margin. Signs are counted likewise. A percentage is null where the mean size is within the margin. Agreement between methods doesn't show that they're right.", "quantities": [{"quantity": "the relaxation volume with the Fermi level tied to the valence band's edge, in Å³", "methods_and_checks": ["Plane-wave PAW DFT, from supercells' stresses, with each method on its own lattice. Against measurements, and as a share of their mean size, HSE06 missed the volumes of 12 dopants in Si, Ge, GaAs and diamond by 20% on average, the pressure shifts of 16 levels in Si, Ge, GaAs and InP by 19%, and the traceless dipoles of 6 defects in Si and diamond by 26%, with every clear sign right. Most of those levels' shifts are largely the band's own. No other host was checked, and so no oxide or nitride."], "members": [{"member": "Mg on a site of Ge", "HSE06": 10.0, "DD-r²SCAN": 6.6, "r²SCAN": 5.7}, {"member": "a vacancy of Ge", "note": "This volume probably depends on the supercell.", "HSE06": -35.8, "DD-r²SCAN": -36.0, "r²SCAN": -33.4}], "agreement": {"margin": 0.7, "all methods": {"on_each_member's_sign": {"agree": 2, "disagree": 0}, "on_each_pair's_order": {"agree": 1, "disagree": 0}}, "DD-r²SCAN against HSE06": {"on_each_member's_sign": {"agree": 2, "disagree": 0}, "on_each_pair's_order": {"agree": 1, "disagree": 0}, "mean_difference": -1.8, "mean_absolute_difference_as_percent_of_the_mean_size": 7.9, "mean_absolute_difference_in_changes_between_members_as_percent_of_their_mean_size": 7.0}, "r²SCAN against HSE06": {"on_each_member's_sign": {"agree": 2, "disagree": 0}, "on_each_pair's_order": {"agree": 1, "disagree": 0}, "mean_difference": -0.95, "mean_absolute_difference_as_percent_of_the_mean_size": 14.6, "mean_absolute_difference_in_changes_between_members_as_percent_of_their_mean_size": 14.6}}}]}